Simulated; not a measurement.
{"property": "nucleation of a metal on a surface: a small cluster, flat against heaped", "metal": "Ti", "atoms": 4, "substrate": "bare RuAl(110)", "series": ["Ti clusters on bare RuAl(110), by the number of atoms", "Clusters of 4 atoms on bare RuAl(110), by the metal", "Clusters of 4 Ti atoms, by the substrate"], "slab": "The slab was cut from the bulk crystal, with 4 atomic layers. The lowest 2 are held at the bulk's places. Its cell has 64 atoms. In r²SCAN+rVV10 this slab is slightly lower with weak magnetic moments, which may be an artefact of the functional.", "method": "Plane-wave PAW DFT, with a dipole correction, a 3×3 k-mesh and 0.15 eV of Gaussian smearing, from which the energies are extrapolated to none. PBEsol (cutoff 420 eV) chose the structures. r²SCAN+rVV10 (450 eV) and RPBE (420 eV) relaxed those again wherever they give a value, with no wider search. All are on r²SCAN+rVV10's lattice. In the DFT code each final energy had a search for lower electronic states with collinear spins, which doesn't try every magnetic order. There is no spin–orbit, zero-point or thermal term, and no vibrations were calculated. The free atom is in each method's lowest state, which needn't be the real atom's.", "search": "The learned potentials PET-MAD-S v1.6.0 and PET-OMat-S v1.0.0 (with D3) and a third one relaxed 466 random, grown and altered starts, and any that split or came within 4.3 Å of its periodic image was dropped. PBEsol at 420 eV on a 2×2 k-mesh shifted off Γ began to relax 12 of their low structures, and went on with 4, of which 3 had the full settings. A potential also chose some of the relaxations' steps, but every structure here ends on DFT's own forces (at most 0.06 eV/Å, or 0.08 in the other relaxed methods).", "definitions": "A cluster is heaped if an atom sits on top of others, or stands over 1.2 Å above one and clearly further from the slab, so an upright one counts. Any other is called flat, and can be tilted, puckered or even three-dimensional. Either may be a saddle. One under which a bond of the slab has parted counts apart, as reacted. Reactions, alloying and defects weren't searched for. But for their difference, the energies are of the lower of flat and heaped, and a positive binding is a gain.", "known_errors": "This method missed our own marks against measurements. In r²SCAN+rVV10, dimers' binding on metals had a median error of 47% (0.09 eV; always guessing the measured median gives 34%), too strong in 6 of 14, with the right sign in 10 of 11 changes over 0.1 eV. Lone atoms' binding, nearly all on metals, had a median error of 26% (0.53 eV; always guessing the measured median gives 15%), too strong in 21 of 26, with the right sign in 48 of 62 changes over 0.1 eV. Whether the flat cluster of six is the lower gave the observed wetting in 50 of 59 pairs, and wrongly said 'wets' in 9 and 'does not wet' in 0, while guessing that metals alone are wetted gets 50. No nitride, silica or passivated face was among these. A search of twice the effort from another seed, on 25 random pairs of this sort, ended over 0.1 eV lower for 8 of 129 structures and as much higher for 1 (by at most 1.2 eV, or 11% of that one's binding against free atoms). It found 6 forms that the first hadn't, and missed 3. With a denser mesh (and a metal one layer thicker) or a wider sheet, the binding per atom of 12 clusters of four against free atoms moved by at most 0.09 eV (2%). Heaped less flat moved by at most 0.11 eV (10% of its mean size), but for one case whose new search missed the lowest heap, by 2.0 eV.", "doubts": ["Some of these results are doubtful; see the notes after them."], "energies_eV": {"heaped less flat, for the whole cluster (positive if flat is lower)": {"PBEsol": 3.23, "r²SCAN+rVV10": 3.01, "RPBE": 2.57}, "binding per atom, against lone adatoms": {"PBEsol": -0.34, "r²SCAN+rVV10": -0.26, "RPBE": -0.29}, "binding of the last atom, against a lone adatom": {"PBEsol": -0.68, "r²SCAN+rVV10": -0.43, "RPBE": -0.47}, "energy per atom over the bulk metal": {"PBEsol": -0.41, "r²SCAN+rVV10": -0.47, "RPBE": -0.27}, "binding per atom, against free atoms": {"PBEsol": 6.23, "r²SCAN+rVV10": 5.34, "RPBE": 5.08}, "binding against two clusters, of 2 and 2 atoms": {"PBEsol": -0.91, "r²SCAN+rVV10": -0.67, "RPBE": -0.71}}, "agreement_on_the_sign": {"heaped less flat, for the whole cluster (positive if flat is lower)": "all 3 methods agree", "binding per atom, against lone adatoms": "all 3 methods agree"}, "structures_in_PBEsol": {"surface_cell_ang": [[11.91, 0.0], [-5.95, 8.42]], "flat": {"shape": "planar", "raised_atoms": 0, "distances_between_neighbours_ang": [3.04, 3.12, 3.12, 3.3], "each_atom's_nearest_in_the_slab_ang": ["Ru 2.15", "Ru 2.14, Ru 2.37", "Ru 2.29, Ru 2.36", "Ru 2.22, Ru 2.38"], "heights_over_the_clean_slab's_highest_atom_but_H_ang": [1.85, 1.75, 1.84, 1.76], "largest_move_of_a_slab_atom_but_H_ang": 0.2, "bader_charge_e": 2.79, "atoms'_Hirshfeld_moments_muB": [0.0, 0.0, 0.0, 0.0], "moment_of_the_cell_muB": 0.0, "work_function_eV": 3.04, "binding_within_the_cluster_lifted_off_and_frozen_eV": 5.56, "binding_of_that_frozen_cluster_to_the_slab_eV": 19.37, "distance_to_its_periodic_image_ang": 5.5, "atoms_from_its_middle_ang": ["Ti -1.17 -2.05 0.05", "Ti 3.62 0.85 -0.05", "Ti 0.33 0.59 0.04", "Ti -2.78 0.61 -0.03"], "nearest_slab_atoms_ang": ["Ru 4.88 0.85 -1.79", "Ru -1.10 -3.26 -1.73", "Ru -4.13 0.89 -1.78", "Ru -1.12 0.80 -1.73", "Ru 1.91 0.88 -1.70", "Al -2.73 -1.27 -1.94", "Al 0.51 -1.30 -1.89", "Al 3.37 3.06 -1.75", "Al 3.37 -1.33 -1.80", "Al -2.59 3.01 -1.76", "Al 0.37 3.02 -1.77"]}, "heaped": {"shape": "three-dimensional", "raised_atoms": 1, "distances_between_neighbours_ang": [2.68, 2.74, 2.74, 3.02, 3.03, 3.05], "each_atom's_nearest_in_the_slab_ang": ["Ru 2.36, Ru 2.37, Al 2.71", "Ru 2.26", "Ru 4.05", "Ru 2.36, Ru 2.37, Al 2.72"], "heights_over_the_clean_slab's_highest_atom_but_H_ang": [1.84, 1.9, 3.94, 1.84], "largest_move_of_a_slab_atom_but_H_ang": 0.17, "bader_charge_e": 2.01, "atoms'_Hirshfeld_moments_muB": [0.4, 0.3, 2.3, 0.4], "moment_of_the_cell_muB": 3.6, "work_function_eV": 3.48, "binding_within_the_cluster_lifted_off_and_frozen_eV": 8.98, "binding_of_that_frozen_cluster_to_the_slab_eV": 12.71, "distance_to_its_periodic_image_ang": 7.3, "atoms_from_its_middle_ang": ["Ti -1.52 -0.87 -0.54", "Ti -0.01 1.74 -0.48", "Ti 0.00 0.01 1.56", "Ti 1.53 -0.88 -0.54"], "nearest_slab_atoms_ang": ["Ru 0.00 3.03 -2.33", "Ru -2.99 -1.16 -2.37", "Ru 3.00 -1.15 -2.37", "Ru 0.00 -1.07 -2.34", "Al -1.61 1.01 -2.50", "Al 1.61 1.01 -2.49", "Al 1.48 -3.27 -2.35", "Al -1.48 -3.27 -2.35"]}}, "lone_adatom": {"binding_against_the_free_atom_eV": {"PBEsol": 6.57, "r²SCAN+rVV10": 5.6, "RPBE": 5.37}, "in_PBEsol": {"each_atom's_nearest_in_the_slab_ang": ["Ru 2.24, Ru 2.25"], "heights_over_the_clean_slab's_highest_atom_but_H_ang": [1.69], "largest_move_of_a_slab_atom_but_H_ang": 0.08, "bader_charge_e": 0.81, "atoms'_Hirshfeld_moments_muB": [0.0], "moment_of_the_cell_muB": 0.0, "work_function_eV": 4.04}}, "free_atom's_unpaired_electrons": {"PBEsol": 4.0, "r²SCAN+rVV10": 4.0, "RPBE": 3.7}, "bulk_metal_cohesive_energy_eV": {"PBEsol": 5.82, "r²SCAN+rVV10": 4.87, "RPBE": 4.81}, "clean_slab_in_PBEsol": {"work_function_eV": 4.78}, "other_runs": "Those of the lone adatom, the clean slab and the other references are in this pair's record of two atoms, and each smaller cluster's in its own.", "notes_on_the_results": {"doubts": ["The program questioned the state or energy of the lone adatom in r²SCAN+rVV10 (unconfirmed_state) and the clean slab in r²SCAN+rVV10 (lower_energy_magnetic_state).", "The clean slab is magnetic in r²SCAN+rVV10, which may be an artefact, and the energies there include whatever of that magnetism the metal quenches."]}, "run_times": ["relaxations with a learned potential, and not DFT, 5 runs (68 atoms): 1 to 17 s each on one shared H100.", "search for a cluster's structures on the learned potential PET-MAD-S v1.6.0 (68 atoms): 491 s on 8 vCPUs (AMD EPYC).", "search for a cluster's structures on the learned potential PET-OMat-S v1.0.0 (68 atoms): 285 s on 8 vCPUs (AMD EPYC).", "PBEsol points of a first look at a cluster, in the DFT code, 6 runs (68 atoms): 11 to 25 s each on one H100.", "PBEsol points of a first look at a cluster (first steps chosen on PET-MAD-S v1.6.0, corrected to them), in the DFT code, 3 runs (68 atoms): 19 to 22 s each on one H100.", "PBEsol points of a first look at a cluster (first steps chosen on PET-OMat-S v1.0.0, corrected to them), in the DFT code, 3 runs (68 atoms): 18 to 37 s each on one H100.", "PBEsol points that relax a cluster, in the DFT code (68 atoms): 13 s on one H100.", "PBEsol points that relax a cluster (first steps chosen on PET-MAD-S v1.6.0, corrected to them), in the DFT code (68 atoms): 29 s on one H100.", "PBEsol points that relax a cluster, with the search for lower states (first steps chosen on PET-MAD-S v1.6.0, corrected to them), in the DFT code, 2 runs (68 atoms): 27 s each on one H100.", "PBEsol points that relax a cluster, with the search for lower states (first steps chosen on PET-OMat-S v1.0.0, corrected to them), in the DFT code (68 atoms): 31 s on one H100.", "r²SCAN+rVV10 points that relax a cluster, with the search for lower states (first steps chosen on PET-MAD-S v1.6.0, corrected to them), in the DFT code, 2 runs (68 atoms): 60 to 66 s each on one H100.", "RPBE points that relax a cluster, with the search for lower states (first steps chosen on PET-MAD-S v1.6.0, corrected to them), in the DFT code, 2 runs (68 atoms): 32 to 37 s each on one H100.", "PBEsol single points of a cluster lifted off its slab, with the search for lower states, in the DFT code, 2 runs (4 atoms): 16 s each on one H100."]}